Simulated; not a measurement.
{"formula": "FrNa2PS4", "space_group": "I-42m", "property": "effective masses", "method": {"name": "r²SCAN+rVV10 without spin–orbit coupling or phonons, as the bare bands' conductivity masses, averaged over each edge's carriers at 300 K", "program": "The DFT code and BoltzTraP2 26.3.1", "known_error": "In our tests against HSE06 with spin–orbit coupling, r²SCAN's mean masses were 8% off for the electrons of 12 semiconductors and 13% off for the holes of nine, which were mostly too light."}, "notes": ["A carrier's mass is the harmonic mean over directions.", "The distance to the next band is the least at one k-point, among the states within 0.1 eV of the edge.", "Spin–orbit coupling on its heavy atoms can change the masses markedly.", "Coordinates of k are in the reciprocal axes of the conventional cell.", "The remaining notes are on the crystal's structure and ground state.", "Nearly all the compounds of Fr from which the hull is built are copies of like elements' compounds, so a missing competing phase is likelier than usual.", "The gap in r²SCAN+rVV10 is typically 20 to 30% too narrow, by our tests."], "values": {"electron_mass_mₑ": 0.79, "electron_masses_by_direction_mₑ": {"in the ab plane": 0.99, "along c": 0.56}, "electron_density_of_states_mass_mₑ": 0.8, "effective_density_of_conduction_states_at_300_K_per_cm3": 1.8e+19, "conduction_bottom_at": "zone-boundary point k = (0, 0, 1)", "distance_to_the_next_conduction_band_eV": 1.61, "hole_mass_mₑ": 1.8, "hole_masses_by_direction_mₑ": {"in the ab plane": 1.6, "along c": 2.5}, "hole_density_of_states_mass_mₑ": 3.3, "effective_density_of_valence_states_at_300_K_per_cm3": 1.5e+20, "valence_top_at": "zone-boundary point k = (0.5, 0.5, 0)", "distance_to_the_next_valence_band_eV": 0.0}, "structure": {"cell": {"a": 7.092, "c": 8.705}, "sites": [["Fr", "2a", 0, 0, 0], ["Na", "4d", 0, 0.5, 0.25], ["P", "2b", 0, 0, 0.5], ["S", "8i", 0.1691, 0.1691, 0.3673]], "relaxed_in": "r²SCAN+rVV10", "starting_structure": "a guess, made by putting other elements into another crystal's structure, with its cell estimated from like compounds, by learned potentials and a fit to DFT's volumes"}, "ground_state": {"method": "r²SCAN+rVV10", "program": "dft", "energy_above_hull_meV_per_atom": 35, "magnetic_order": "none"}, "run_times": {"this_property": ["r²SCAN+rVV10 single point with band energies (8 atoms, 75 k-points, bands at 36 k-points): 13 s on 4 vCPUs (AMD EPYC).", "r²SCAN+rVV10 single point with band energies, 4 runs (8 atoms, 75 k-points): from 19 s to 31 s (both of those: bands at 320 k-points) on 16 vCPUs (Intel Xeon), summing to 1.7 min.", "BoltzTraP2, band interpolation and Boltzmann transport (8 atoms, 4 bands, 446 irreducible k-points): 4 s on 4 vCPUs (AMD EPYC).", "Together these used 28 vCPU-minutes."]}}